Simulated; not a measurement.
{"series": "Interstitial H at the dislocations of Co", "what_changes": "the dislocation", "about": "These values are gathered from the members' own records, and the series may have further members that aren't given here. A pair of members is compared in the methods that have both. The methods disagree on it if two put it in opposite orders, each by more than any stated margin, and it's otherwise too close to tell if one is within that margin. Signs are counted likewise. A percentage is null where the mean size is within the margin. Agreement between methods doesn't show that they're right.", "quantities": [{"quantity": "the binding energy at the best place found, in eV (positive for attraction)", "methods_and_checks": ["Plane-wave PAW DFT, on periodic arrays of dislocations 1 to 4 nm apart. PBEsol relaxed the structures, or RPBE those of Fe, Co and Ni, and the other methods are single points. This kind of calculation narrowly missed its check against measurements. r²SCAN gave 9 of 13 bindings within a factor of 1.5 (median error 18%), while H in Al, N in Fe, O in Ta and Ag in Al were 36 to 70% too weak. Differences between like cases had 13 of 16 signs right, but a median error of 53%, where 50% was allowed. That covers only the hosts Al, Fe, Ni, Cu, Ag, Ta and W."], "members": [{"member": "basal ⟨a⟩ edge dislocation", "note": "Its record lists doubts.", "RPBE": 0.05, "r²SCAN": 0.04}, {"member": "prismatic ⟨a⟩ edge dislocation", "note": "Its record lists doubts.", "RPBE": 0.11, "r²SCAN": 0.1}], "agreement": {"margin": 0.03, "r²SCAN against RPBE": {"on_each_member's_sign": {"agree": 2, "disagree": 0}, "on_each_pair's_order": {"agree": 1, "disagree": 0}, "mean_difference": -0.01, "mean_absolute_difference_as_percent_of_the_mean_size": 12.5, "mean_absolute_difference_in_changes_between_members_as_percent_of_their_mean_size": 0.0}}}]}